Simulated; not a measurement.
{"series": "Ordered monolayers: R = octadecyl; bare WC(0001), ending in W; 3.90 molecules per nm²", "what_changes": "the head", "about": "These values are gathered from the members' own records, and the series may have further members that aren't given here. A pair of members is compared in the methods that have both. The methods disagree on it if two put it in opposite orders, each by more than any stated margin, and it's otherwise too close to tell if one is within that margin. Signs are counted likewise. A percentage is null where the mean size is within the margin. Agreement between methods doesn't show that they're right.", "quantities": [{"quantity": "the energy of the equation, per molecule, in eV", "methods_and_checks": ["Plane-wave PAW DFT in VASP 6.6.1, at 0 K with no vibrations. rev-vdW-DF2 relaxed the structures, and r²SCAN+rVV10, optB88-vdW and BEEF-vdW are single points on those. These calculations missed our marks against measured monolayers, as their changes of work function are off by 69 to 87%, mostly too negative, and their energies are unchecked. A second, harder search of 55 random layers found a packing over 0.1 eV lower for 3 of them, by up to 0.3 eV (16%). It moved their changes of work function, which depend strongly on the packing, by about 0.14 eV (12%) on average, and by up to 1.6 eV."], "members": [{"member": "R–COOH → RCOO* + ½ H₂", "note": "A carboxylate has bent over, and binds through its carbon too, with two single C–O bonds. Its dipole is unlike the upright form's.", "rev-vdW-DF2": -3.43, "r²SCAN+rVV10": -3.43, "optB88-vdW": -4.07, "BEEF-vdW": -2.74}, {"member": "R–NH₂ → RNH₂*", "rev-vdW-DF2": -2.62, "r²SCAN+rVV10": -2.72, "optB88-vdW": -3.24, "BEEF-vdW": -1.86}, {"member": "R–PO(OH)₂ → RPO₃H* + ½ H₂", "rev-vdW-DF2": -4.14, "r²SCAN+rVV10": -4.24, "optB88-vdW": -4.85, "BEEF-vdW": -3.25}, {"member": "R–SH → RS* + ½ H₂", "rev-vdW-DF2": -4.06, "r²SCAN+rVV10": -4.23, "optB88-vdW": -4.56, "BEEF-vdW": -3.21}], "agreement": {"margin": 0.1, "all methods": {"on_each_member's_sign": {"agree": 4, "disagree": 0}, "on_each_pair's_order": {"agree": 5, "disagree": 0, "too_close_to_tell": 1}}, "r²SCAN+rVV10 against rev-vdW-DF2": {"on_each_member's_sign": {"agree": 4, "disagree": 0}, "on_each_pair's_order": {"agree": 5, "disagree": 0, "too_close_to_tell": 1}, "mean_difference": -0.0925, "mean_absolute_difference_as_percent_of_the_mean_size": 2.6, "mean_absolute_difference_in_changes_between_members_as_percent_of_their_mean_size": 9.8}, "optB88-vdW against rev-vdW-DF2": {"on_each_member's_sign": {"agree": 4, "disagree": 0}, "on_each_pair's_order": {"agree": 5, "disagree": 0, "too_close_to_tell": 1}, "mean_difference": -0.618, "mean_absolute_difference_as_percent_of_the_mean_size": 17.3, "mean_absolute_difference_in_changes_between_members_as_percent_of_their_mean_size": 12.5}, "BEEF-vdW against rev-vdW-DF2": {"on_each_member's_sign": {"agree": 4, "disagree": 0}, "on_each_pair's_order": {"agree": 5, "disagree": 0, "too_close_to_tell": 1}, "mean_difference": 0.797, "mean_absolute_difference_as_percent_of_the_mean_size": 22.4, "mean_absolute_difference_in_changes_between_members_as_percent_of_their_mean_size": 13.3}}}, {"quantity": "the change of work function, in eV", "methods_and_checks": ["Plane-wave PAW DFT in VASP 6.6.1, at 0 K with no vibrations. rev-vdW-DF2 relaxed the structures, and r²SCAN+rVV10, optB88-vdW and BEEF-vdW are single points on those. These calculations missed our marks against measured monolayers, as their changes of work function are off by 69 to 87%, mostly too negative, and their energies are unchecked. A second, harder search of 55 random layers found a packing over 0.1 eV lower for 3 of them, by up to 0.3 eV (16%). It moved their changes of work function, which depend strongly on the packing, by about 0.14 eV (12%) on average, and by up to 1.6 eV."], "members": [{"member": "R–COOH → RCOO* + ½ H₂", "note": "A carboxylate has bent over, and binds through its carbon too, with two single C–O bonds. Its dipole is unlike the upright form's.", "rev-vdW-DF2": -1.37, "r²SCAN+rVV10": -1.55, "optB88-vdW": -1.31, "BEEF-vdW": -1.26}, {"member": "R–NH₂ → RNH₂*", "rev-vdW-DF2": -2.54, "r²SCAN+rVV10": -2.68, "optB88-vdW": -2.54, "BEEF-vdW": -2.5}, {"member": "R–PO(OH)₂ → RPO₃H* + ½ H₂", "rev-vdW-DF2": -2.79, "r²SCAN+rVV10": -2.93, "optB88-vdW": -2.77, "BEEF-vdW": -2.67}, {"member": "R–SH → RS* + ½ H₂", "rev-vdW-DF2": -2.18, "r²SCAN+rVV10": -2.42, "optB88-vdW": -2.13, "BEEF-vdW": -2.12}], "agreement": {"margin": 0.3, "all methods": {"on_each_member's_sign": {"agree": 4, "disagree": 0}, "on_each_pair's_order": {"agree": 4, "disagree": 0, "too_close_to_tell": 2}}, "r²SCAN+rVV10 against rev-vdW-DF2": {"on_each_member's_sign": {"agree": 4, "disagree": 0}, "on_each_pair's_order": {"agree": 4, "disagree": 0, "too_close_to_tell": 2}, "mean_difference": -0.175, "mean_absolute_difference_as_percent_of_the_mean_size": 7.9, "mean_absolute_difference_in_changes_between_members_as_percent_of_their_mean_size": 7.4}, "optB88-vdW against rev-vdW-DF2": {"on_each_member's_sign": {"agree": 4, "disagree": 0}, "on_each_pair's_order": {"agree": 5, "disagree": 0, "too_close_to_tell": 1}, "mean_difference": 0.0325, "mean_absolute_difference_as_percent_of_the_mean_size": 1.5, "mean_absolute_difference_in_changes_between_members_as_percent_of_their_mean_size": 4.5}, "BEEF-vdW against rev-vdW-DF2": {"on_each_member's_sign": {"agree": 4, "disagree": 0}, "on_each_pair's_order": {"agree": 5, "disagree": 0, "too_close_to_tell": 1}, "mean_difference": 0.0825, "mean_absolute_difference_as_percent_of_the_mean_size": 3.7, "mean_absolute_difference_in_changes_between_members_as_percent_of_their_mean_size": 6.3}}}]}